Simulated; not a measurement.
{"formula": "Cu2MgSn3S8", "space_group": "R-3m", "property": "Seebeck coefficient against doping and temperature", "of": {"carriers": "electrons"}, "method": {"name": "Boltzmann equation at a constant relaxation time, on HSE06's bands with spin–orbit coupling, as our own script fitted them to its levels and r²SCAN's", "program": "The DFT code and BoltzTraP2 26.3.1", "known_error": "In our tests on 16 doped crystals with gaps under 1 eV in r²SCAN, it missed 66 measured coefficients by 20 μV/K in the median, and nine in ten by under 70."}, "notes": ["BoltzTraP2 interpolated the bands from 320 k-points that symmetry leaves distinct, and misses further points near the edges by about 3 meV.", "Each mass is that of one parabolic band with as many electrons and the same conductivity or Seebeck coefficient.", "The values without an axis are for grains of all orientations side by side.", "While one sign of carrier conducts, the coefficient depends on how the relaxation time changes with energy, and not on its length. The second set of values has scattering in proportion to the density of states, which in doped crystals missed measurements by more, nearly always falling short, and sometimes had the wrong sign.", "The highest power factor is sought among the dopings of 10¹⁷ to 10²¹ per cm³ that give the coefficient the carriers' own sign, and leave the Fermi level within 0.5 eV of the gap.", "Doping only moves the Fermi level in the static crystal's bands, which is crude at 10²¹ per cm³. Phonon drag and polarons are left out, and whether the crystal can be so doped or so heated isn't calculated.", "The remaining notes are on the crystal's structure and ground state.", "r²SCAN puts Cu's and Ag's filled d levels too high, so such a compound's gap is typically 0.6 to 1.1 eV too narrow, and can close."], "caution": "The crystal's structure or ground state is in some doubt; see the notes after the results.", "values": {"net_doping_per_cm3": [1e+18, 1e+19, 1e+20, 1e+21], "seebeck_coefficient_microvolt_per_K": {"300 K": [-428, -264, -124, -30], "600 K": [-571, -376, -194, -58], "900 K": [-628, -432, -241, -84]}, "seebeck_coefficient_with_scattering_by_density_of_states_microvolt_per_K": {"300 K": [-245, -77, -69, -17], "600 K": [-415, -228, -113, -33], "900 K": [-512, -320, -161, -48]}, "seebeck_coefficient_by_axis_microvolt_per_K": {"a": {"300 K": [-432, -268, -127, -30], "600 K": [-574, -379, -196, -59], "900 K": [-631, -435, -243, -85]}, "c": {"300 K": [-422, -256, -120, -30], "600 K": [-565, -370, -189, -57], "900 K": [-624, -427, -236, -82]}}, "conductivity_over_relaxation_time_1e18_per_ohm_m_s": {"300 K": [0.077, 0.69, 6.0, 52], "600 K": [0.062, 0.61, 5.8, 52], "900 K": [0.058, 0.58, 5.7, 51]}, "conductivity_over_relaxation_time_by_axis_1e18_per_ohm_m_s": {"a": {"300 K": [0.073, 0.65, 5.8, 53], "600 K": [0.06, 0.59, 5.7, 52], "900 K": [0.057, 0.57, 5.6, 51]}, "c": {"300 K": [0.087, 0.77, 6.3, 51], "600 K": [0.065, 0.64, 6.0, 51], "900 K": [0.06, 0.59, 5.8, 50]}}, "undoped_seebeck_coefficient_microvolt_per_K": {"900 K": -372}, "undoped_seebeck_coefficient_with_scattering_by_density_of_states_microvolt_per_K": {"900 K": -748}, "undoped_seebeck_coefficient_by_axis_microvolt_per_K": {"a": {"900 K": -318}, "c": {"900 K": -489}}, "undoped_conductivity_over_relaxation_time_1e18_per_ohm_m_s": {"900 K": 0.0031}, "undoped_conductivity_over_relaxation_time_by_axis_1e18_per_ohm_m_s": {"a": {"900 K": 0.0032}, "c": {"900 K": 0.0029}}, "undoped_carriers_of_each_sign_per_cm3": {"900 K": 3.9e+16}, "fermi_level_above_the_conduction_band_bottom_eV": {"300 K": [-0.04, 0.02, 0.11, 0.39], "600 K": [-0.18, -0.06, 0.08, 0.39], "900 K": [-0.34, -0.16, 0.04, 0.37]}, "conductivity_mass_in_electron_masses": {"300 K": [0.36, 0.41, 0.47, 0.54], "600 K": [0.46, 0.46, 0.48, 0.54], "900 K": [0.49, 0.49, 0.5, 0.56]}, "seebeck_mass_in_electron_masses": {"300 K": [0.6, 0.76, 1.0, 1.0], "600 K": [0.91, 0.93, 0.98, 0.99], "900 K": [0.96, 0.96, 0.97, 0.98]}, "highest_power_factor_over_relaxation_time_1e10_W_per_m_K2_s": {"300 K": 9.3, "600 K": 24, "900 K": 41}, "doping_at_that_power_factor_per_cm3": {"300 K": 9e+19, "600 K": 2e+20, "900 K": 4e+20}, "seebeck_coefficient_at_that_power_factor_microvolt_per_K": {"300 K": -129, "600 K": -144, "900 K": -140}, "gap_of_these_bands_eV": 1.4}, "structure": {"cell": {"a": 7.408, "c": 17.951}, "sites": [["Cu", "6c", 0, 0, 0.388], ["Mg", "3a", 0, 0, 0], ["Sn", "9d", 0.5, 0, 0.5], ["S", "6c", 0, 0, 0.2509], ["S", "18h", 0.1606, 0.8394, 0.0849]], "relaxed_in": "r²SCAN", "starting_structure": "a guess, made by putting other elements into another crystal's structure, and relaxing or resizing it with learned potentials"}, "ground_state": {"method": "r²SCAN", "program": "dft", "energy_above_hull_meV_per_atom": 0, "magnetic_order": "none"}, "notes_on_the_results": {"notes": ["The bands are r²SCAN's, corrected by a fit to HSE06's own levels at 46 k-points. Near the edges the fit misses a point that is left out of it by about 10 meV, on average.", "The bands have a gap of 1.40 eV, against a gap of 0.76 eV in r²SCAN with spin–orbit coupling.", "Within 0.3 eV of their bottom, the conduction bands have minima at Γ (one valley) and at Γ (one valley, shared by 2 bands, 0.05 eV higher). Near the valence band's top the fit misses one of HSE06's own levels by 25 meV.", "The undoped values hang on the gap, and the coefficient above all on the assumption that electrons and holes have the same relaxation time. At 900 K they hold only for a perfect crystal, since a real one's defects can outnumber so few carriers. At 300 and 600 K the gap is too wide for the sums to give them.", "The remaining notes are on the crystal's structure and ground state.", "The crystal's relaxation moved far from the starting structure."]}, "run_times": {"this_property": ["r²SCAN+SOC single point with band energies, 9 runs (14 atoms, 4×4×4 k-mesh): from 11 s (bands at 7 k-points) to 33 s (bands at 105 k-points) on 16 vCPUs, summing to 3.0 min.", "Gaussian-process model of a hybrid's correction to the bands, 4 runs: 2 s each on 4 vCPUs (AMD EPYC), summing to 8 s.", "HSE06+SOC single point with band energies, 3 runs (14 atoms, 16 k-points, light settings): from 1.8 min (bands at 12 k-points) to 2.6 min (bands at 18 k-points) on 16 vCPUs, summing to 6.5 min.", "BoltzTraP2, band interpolation and Boltzmann transport (14 atoms, 14 bands, 320 irreducible k-points): 10 s on 4 vCPUs (AMD EPYC).", "BoltzTraP2, band interpolation and search for valleys (14 atoms, 14 bands, 320 irreducible k-points): 6 s on 4 vCPUs (AMD EPYC).", "Together these used 2.6 vCPU-hours."]}}